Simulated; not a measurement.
{"property": "nucleation of a metal on a surface: a small cluster, flat against heaped", "metal": "Pt", "atoms": 4, "substrate": "bare α-Al₂O₃(0001)", "series": ["Pt clusters on bare α-Al₂O₃(0001), by the number of atoms", "Clusters of 4 atoms on bare α-Al₂O₃(0001), by the metal", "Clusters of 4 Pt atoms, by the substrate"], "slab": "The slab was cut from the bulk crystal, with 4 Al–O₃–Al layers, of which the lowest is held. Its back is bare and relaxed. Its cell has 140 atoms.", "method": "Plane-wave PAW DFT, with a dipole correction, a 2×2 k-mesh and 0.03 eV of Gaussian smearing, from which the energies are extrapolated to none. r²SCAN+rVV10 (cutoff 570 eV) chose the structures. PBEsol (510 eV) and rev-vdW-DF2 (510 eV) relaxed those again wherever they give a value, with no wider search. All are on r²SCAN+rVV10's lattice. HSE06+D3(BJ) (510 eV) gives single points on r²SCAN+rVV10's structures. In the DFT code each final energy had a search for lower electronic states with collinear spins, which doesn't try every magnetic order. There is no spin–orbit, zero-point or thermal term, and no vibrations were calculated. The free atom is in each method's lowest state, which needn't be the real atom's.", "search": "The learned potentials PET-MAD-S v1.6.0 and PET-OMat-S v1.0.0 (with D3) and a third one relaxed 450 random, grown and altered starts, and any that split or came within 4.3 Å of its periodic image was dropped. r²SCAN+rVV10 at 450 eV on a 1×1 k-mesh shifted off Γ began to relax 21 of their low structures, and went on with 6, of which 4 had the full settings. A potential also chose some of the relaxations' steps, but every structure here ends on DFT's own forces (at most 0.06 eV/Å, or 0.08 in the other relaxed methods).", "definitions": "A cluster is heaped if an atom sits on top of others, or stands over 1.2 Å above one and clearly further from the slab, so an upright one counts. Any other is called flat, and can be tilted, puckered or even three-dimensional. Either may be a saddle. One under which a bond of the slab has parted counts apart, as reacted. Reactions, alloying and defects weren't searched for. But for their difference, the energies are of the lower of flat and heaped, and a positive binding is a gain.", "known_errors": "This method missed our own marks against measurements. In r²SCAN+rVV10, dimers' binding on metals had a median error of 47% (0.09 eV; always guessing the measured median gives 34%), too strong in 6 of 14, with the right sign in 10 of 11 changes over 0.1 eV. Lone atoms' binding, nearly all on metals, had a median error of 26% (0.53 eV; always guessing the measured median gives 15%), too strong in 21 of 26, with the right sign in 48 of 62 changes over 0.1 eV. Whether the flat cluster of six is the lower gave the observed wetting in 50 of 59 pairs, and wrongly said 'wets' in 9 and 'does not wet' in 0, while guessing that metals alone are wetted gets 50. No nitride, silica or passivated face was among these. A search of twice the effort from another seed, on 25 random pairs of this sort, ended over 0.1 eV lower for 8 of 129 structures and as much higher for 1 (by at most 1.2 eV, or 11% of that one's binding against free atoms). It found 6 forms that the first hadn't, and missed 3. With a denser mesh (and a metal one layer thicker) or a wider sheet, the binding per atom of 12 clusters of four against free atoms moved by at most 0.09 eV (2%). Heaped less flat moved by at most 0.11 eV (10% of its mean size), but for one case whose new search missed the lowest heap, by 2.0 eV.", "doubts": ["Some of these results are doubtful; see the notes after them."], "note": "Its flat form's atoms differ in height by 1.3 Å, so that form isn't a level layer.", "energies_eV": {"heaped less flat, for the whole cluster (positive if flat is lower)": {"r²SCAN+rVV10": 0.43, "PBEsol": 0.6, "rev-vdW-DF2": 0.56, "HSE06+D3(BJ)": 0.49}, "binding per atom, against lone adatoms": {"r²SCAN+rVV10": 1.68, "PBEsol": 1.84, "rev-vdW-DF2": 1.63, "HSE06+D3(BJ)": 1.49}, "binding of the last atom, against a lone adatom": {"r²SCAN+rVV10": 2.43, "PBEsol": 2.75, "rev-vdW-DF2": 2.52}, "energy per atom over the bulk metal": {"r²SCAN+rVV10": 1.98, "PBEsol": 2.04, "rev-vdW-DF2": 1.84}, "binding per atom, against free atoms": {"r²SCAN+rVV10": 4.13, "PBEsol": 4.37, "rev-vdW-DF2": 4.07, "HSE06+D3(BJ)": 3.73}, "binding against two clusters, of 2 and 2 atoms": {"r²SCAN+rVV10": 2.78, "PBEsol": 3.29, "rev-vdW-DF2": 2.91, "HSE06+D3(BJ)": 2.96}}, "agreement_on_the_sign": {"heaped less flat, for the whole cluster (positive if flat is lower)": "all 4 methods agree", "binding per atom, against lone adatoms": "all 4 methods agree"}, "structures_in_r²SCAN+rVV10": {"surface_cell_ang": [[12.58, 0.0], [-6.29, 10.89]], "flat": {"shape": "three-dimensional", "raised_atoms": 0, "distances_between_neighbours_ang": [2.46, 2.47, 2.54, 2.56, 3.0, 3.17], "each_atom's_nearest_in_the_slab_ang": ["Al 2.45", "Al 2.44", "O 2.23, O 2.23", "O 2.13, O 2.16"], "heights_over_the_clean_slab's_highest_atom_but_H_ang": [2.73, 2.83, 1.6, 1.5], "largest_move_of_a_slab_atom_but_H_ang": 0.51, "bader_charge_e": -0.59, "atoms'_Hirshfeld_moments_muB": [0.0, 0.0, 0.0, 0.0], "moment_of_the_cell_muB": 0.0, "highest_filled_and_lowest_empty_level_on_the_mesh_from_the_vacuum_eV": [-5.04, -3.97], "binding_within_the_cluster_lifted_off_and_frozen_eV": 10.54, "binding_of_that_frozen_cluster_to_the_slab_eV": 5.97, "distance_to_its_periodic_image_ang": 9.6, "atoms_from_its_middle_ang": ["Pt 1.23 1.07 0.56", "Pt -1.17 -0.98 0.66", "Pt 0.95 -1.18 -0.57", "Pt -1.01 1.09 -0.66"], "nearest_slab_atoms_ang": ["O -1.95 0.13 -2.32", "O -1.01 2.52 -2.28", "O -0.12 -2.06 -2.30", "O 2.43 -1.40 -2.22", "Al -1.70 -1.53 -1.66", "Al 1.88 1.58 -1.75", "O 0.67 0.62 -2.60", "Al 0.98 -0.97 -3.31", "Al -2.60 3.13 -1.94", "Al -0.76 1.07 -3.66", "Al 2.79 -3.08 -2.03"]}, "heaped": {"shape": "planar", "raised_atoms": 1, "distances_between_neighbours_ang": [2.39, 2.43, 2.49, 2.52], "each_atom's_nearest_in_the_slab_ang": ["Al 3.21", "Al 2.45", "O 2.11, O 2.14, O 2.18", "Al 2.39"], "heights_over_the_clean_slab's_highest_atom_but_H_ang": [3.0, 2.82, 1.36, 2.89], "largest_move_of_a_slab_atom_but_H_ang": 0.61, "bader_charge_e": -0.52, "atoms'_Hirshfeld_moments_muB": [0.4, 0.1, 0.7, 0.5], "moment_of_the_cell_muB": 2.0, "highest_filled_and_lowest_empty_level_on_the_mesh_from_the_vacuum_eV": [-5.29, -4.5], "binding_within_the_cluster_lifted_off_and_frozen_eV": 10.38, "binding_of_that_frozen_cluster_to_the_slab_eV": 5.7, "distance_to_its_periodic_image_ang": 7.9, "atoms_from_its_middle_ang": ["Pt 0.36 -0.59 0.49", "Pt 1.54 1.64 0.30", "Pt -0.39 1.04 -1.16", "Pt -1.51 -2.08 0.37"], "nearest_slab_atoms_ang": ["O -0.72 2.42 -2.71", "O -1.58 0.01 -2.61", "O 0.97 0.53 -2.79", "Al -1.35 -1.70 -1.99", "Al 2.27 1.53 -2.03", "Al -0.42 0.97 -4.02", "O -2.63 -2.65 -2.70", "O 1.97 3.12 -2.69"]}}, "states_in_HSE06+D3(BJ)": {"flat": {"moment_of_the_cell_muB": 0.0, "highest_filled_and_lowest_empty_level_on_the_mesh_from_the_vacuum_eV": [-5.54, -3.4]}, "heaped": {"moment_of_the_cell_muB": 2.0, "highest_filled_and_lowest_empty_level_on_the_mesh_from_the_vacuum_eV": [-5.83, -3.98]}, "clean slab": {"band_edges_from_the_vacuum_on_a_3x3_mesh_through_Gamma_eV": [-7.36, -1.19]}, "D3's_part_of_heaped_less_flat_which_can_jump_with_coordination_eV": 0.21}, "lone_adatom": {"binding_against_the_free_atom_eV": {"r²SCAN+rVV10": 2.45, "PBEsol": 2.54, "rev-vdW-DF2": 2.43, "HSE06+D3(BJ)": 2.24}, "in_r²SCAN+rVV10": {"each_atom's_nearest_in_the_slab_ang": ["O 1.99"], "heights_over_the_clean_slab's_highest_atom_but_H_ang": [1.84], "largest_move_of_a_slab_atom_but_H_ang": 0.41, "bader_charge_e": -0.26, "atoms'_Hirshfeld_moments_muB": [0.0], "moment_of_the_cell_muB": 0.0, "highest_filled_and_lowest_empty_level_on_the_mesh_from_the_vacuum_eV": [-5.08, -3.48]}}, "free_atom's_unpaired_electrons": {"r²SCAN+rVV10": 2.0, "PBEsol": 2.0, "rev-vdW-DF2": 2.0, "HSE06+D3(BJ)": 2.0}, "bulk_metal_cohesive_energy_eV": {"r²SCAN+rVV10": 6.11, "PBEsol": 6.41, "rev-vdW-DF2": 5.9}, "clean_slab_in_r²SCAN+rVV10": {"band_edges_from_the_vacuum_on_a_3x3_mesh_through_Gamma_eV": [-6.64, -1.28]}, "other_runs": "Those of the lone adatom, the clean slab and the other references are in this pair's record of two atoms, and each smaller cluster's in its own.", "notes_on_the_results": {"doubts": ["The program questioned the state or energy of the free atom in PBEsol (fractionally_occupied_shell) and the free atom in rev-vdW-DF2 (fractionally_occupied_shell)."]}, "run_times": ["relaxations with a learned potential, and not DFT, 5 runs (144 atoms): 2 to 20 s each on one shared H100.", "search for a cluster's structures on the learned potential PET-MAD-S v1.6.0 (144 atoms): 685 s on 8 vCPUs (AMD EPYC).", "search for a cluster's structures on the learned potential PET-OMat-S v1.0.0 (144 atoms): 691 s on 8 vCPUs (AMD EPYC).", "r²SCAN+rVV10 points of a first look at a cluster, in the DFT code, 11 runs (144 atoms): 92 to 372 s each on 8 vCPUs (AMD EPYC, AMD EPYC 9755, Intel Xeon).", "r²SCAN+rVV10 points of a first look at a cluster (first steps chosen on PET-MAD-S v1.6.0, corrected to them), in the DFT code, 7 runs (144 atoms): 135 to 499 s each on 8 vCPUs (AMD EPYC, AMD EPYC 9755, Intel Xeon).", "r²SCAN+rVV10 points of a first look at a cluster (first steps chosen on PET-OMat-S v1.0.0, corrected to them), in the DFT code, 3 runs (144 atoms): 177 to 425 s each on 8 vCPUs (AMD EPYC, Intel Xeon).", "r²SCAN+rVV10 points that relax a cluster (first steps chosen on PET-OMat-S v1.0.0, corrected to them), in the DFT code, 2 runs (144 atoms): 86 to 604 s each on 8 vCPUs (AMD EPYC, Intel Xeon).", "r²SCAN+rVV10 points that relax a cluster (first steps chosen on PET-MAD-S v1.6.0, corrected to them), in the DFT code (144 atoms): 63 s on 8 vCPUs (AMD EPYC).", "r²SCAN+rVV10 points that relax a cluster, in the DFT code, 3 runs (144 atoms): 82 to 113 s each on 8 vCPUs (AMD EPYC, AMD EPYC 9755, Intel Xeon).", "r²SCAN+rVV10 points that relax a cluster, with the search for lower states (first steps chosen on PET-OMat-S v1.0.0, corrected to them), in the DFT code, 2 runs (144 atoms): 409 to 601 s each on 16 vCPUs (AMD EPYC, Intel Xeon).", "r²SCAN+rVV10 points that relax a cluster, with the search for lower states (first steps chosen on PET-MAD-S v1.6.0, corrected to them), in the DFT code (144 atoms): 1,078 s on 16 vCPUs (Intel Xeon).", "r²SCAN+rVV10 points that relax a cluster, with the search for lower states, in the DFT code (144 atoms): 1,369 s on 16 vCPUs (Intel Xeon).", "PBEsol points that relax a cluster, with the search for lower states (first steps chosen on PET-OMat-S v1.0.0, corrected to them), in the DFT code, 2 runs (144 atoms): 411 to 420 s each on 16 vCPUs (AMD EPYC, Intel Xeon).", "rev-vdW-DF2 points that relax a cluster, with the search for lower states (first steps chosen on PET-OMat-S v1.0.0, corrected to them), in the DFT code, 2 runs (144 atoms): 336 to 480 s each on 16 vCPUs (AMD EPYC, Intel Xeon Platinum 8488C).", "HSE06+D3(BJ) single point of a cluster on its slab, with the search for lower states, in the DFT code, 2 runs (144 atoms): 1,696 to 5,338 s each on 32 vCPUs (AMD EPYC, Intel Xeon).", "r²SCAN+rVV10 single points of a cluster lifted off its slab, with the search for lower states, in the DFT code, 2 runs (4 atoms): 414 to 634 s each on 8 vCPUs (AMD EPYC 9755)."]}